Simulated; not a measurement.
{"material": "Pbcm CaNb₂O₄(100) on P4mm BaTiO₃(100)", "family": "junctions of semiconductors and insulators", "design": {"substrate": "BaTiO3", "film": "CaNb2O4", "fit": 1}, "method": "One abrupt interface between two stoichiometric slabs in vacuum, at 0 K, with the film strained to the substrate. Indices are on the axes of each space group's standard setting. Each crystal was relaxed beforehand in r²SCAN+rVV10 in VASP. The learned potential PET-MAD ranked its faces and endings, and with D3 chose the arrangement, and but for magnetic metals and some other magnets set the film's thinning and inner displacements and each slab's far face, which DFT holds as they are. r²SCAN+rVV10 in our DFT code (PAW, 480 eV, dipole correction) relaxed up to 6 Å on each side of the interface, and the same atoms of each slab alone, for up to three pairs of endings. The values are those of the pair with the highest work of separation less the cost of its two cuts, which is the potential's less what the bare slabs gain in DFT. That pair's bare film is then compared, by its shape, with a table, made once beforehand, of the substrates that this library's calculations relaxed for the same cut of its face. Here the most like of them lies clearly above the lowest in a cell that tiles this one, of those with no more paired anions. So the film is also started from that lowest slab, strained to fit, and relaxed and run in the same way as the search's. It ends 0.25 J/m² lower, so the work of separation, the film's bare levels and the dipole are that film's. The field that carries the film's band edges to the interface in the joined cell is still fitted with the search's own film. Band edges are those of the unstrained bulk crystals in HSE06, plus any spin–orbit shift, lined up by the atoms' potentials in each slab's middle, and followed to the interface along any field there. The spin–orbit shifts of BaTiO₃ and CaNb₂O₄ are from r²SCAN in VASP.", "check_against_measurements": {"summary": "The valence offsets were compared with published measurements on 103 pairs, whatever face was measured, and the conduction offsets on 40, many of them derived from measured gaps. They were 0.91 and 0.93 eV off (root mean square). Half of the valence offsets were within 0.38 eV, but 19 missed by over 1 eV, and the worst by 3.9 eV. Sorted afterwards, those with a face that is said to be made neutral by a partly filled plane, or with a warning of a field, did no better than predicting no change, and those with a gap of over 6 eV were about 1.2 eV off. The work and the dipole are unchecked. About a fifth of the library was added after this comparison: most of its magnets, ordered alloys and semimetals, every crystal of over 24 atoms, and those with Pr, Nd or a noble gas.", "properties": {"valence offset": {"bar": "missed, with a mean error in a change of 0.92 eV, against a bar of 0.35 and 1.76 for predicting no change", "least_change_taken_as_resolved": "0.95 eV"}, "conduction offset": {"bar": "missed, with a mean error in a change of 0.70 eV, against a bar of 0.35 and 1.42 for predicting no change", "least_change_taken_as_resolved": "0.95 eV"}}}, "warnings": ["Only those faces of CaNb₂O₄ that have small cells were tried, so it may have one of lower energy.", "Nothing tests how far the two crystals would react in time, or whether this interface could be grown. Other faces, endings or oxygen contents can give very different values."], "caution": "Some of these results are doubtful; see the notes after them.", "substrate": {"formula": "BaTiO3", "space_group": "P4mm", "lattice_lengths_A": [3.976, 3.976, 4.038], "face": "(100)", "cells_in_the_ending": 1, "outer_planes_before_relaxing": "TiO₂, BaO at 2.0 Å", "on_the_relaxed_bare_face": "each element's outermost atom lies at a depth of 0.0 Å for O, 0.1 Å for Ti and 1.9 Å for Ba", "hse06_gap_eV": 3.28, "r2scan_rvv10_gap_without_spin_orbit_coupling_eV": 2.21, "spin_orbit_coupling_included": true, "bare_ionisation_energy_eV": 7.46, "bare_electron_affinity_eV": 4.18}, "film": {"formula": "CaNb2O4", "space_group": "Pbcm", "lattice_lengths_A": [5.048, 11.88, 5.831], "face": "(100)", "cells_in_the_ending": 1, "outer_planes_before_relaxing": "Nb₂, O₄ at 0.8 Å, Ca₂Nb₂ at 2.4 Å (the cut goes through a plane of O₈, and leaves it partly filled, with O₄)", "on_the_relaxed_bare_face": "each element's outermost atom lies at a depth of 0.0 Å for O, 1.3 Å for Nb and 3.6 Å for Ca", "note": "The lattice lengths are the unstrained crystal's, and the bare levels the strained film's.", "hse06_gap_eV": 2.09, "r2scan_rvv10_gap_without_spin_orbit_coupling_eV": 1.5, "spin_orbit_coupling_included": true, "bare_ionisation_energy_eV": 4.03, "bare_electron_affinity_eV": 1.93}, "fit": "1 cell of CaNb₂O₄(100) on 4 of BaTiO₃(100), with [001] along [011], in 64.2 Å² and 240 atoms; the film is strained by −2.5% and −4.9% in the plane and +1.9% along its normal", "values": {"valence_offset_eV": 2.78, "conduction_offset_eV": 1.59, "work_of_separation_J_per_m2": 1.3, "shortest_distance_across_A": 2.13, "interface_dipole_eV": -0.65, "alignment": "staggered (type II), with the lower conduction edge in BaTiO₃ and the higher valence edge in CaNb₂O₄"}, "standard_errors": {"valence_offset_eV": 0.2, "conduction_offset_eV": 0.2, "interface_dipole_eV": 0.2}, "definitions": {"valence_offset_eV": "The film's valence edge less the substrate's.", "conduction_offset_eV": "The film's conduction edge less the substrate's.", "work_of_separation_J_per_m2": "The energy to part the interface into two relaxed slabs, with the film still strained.", "shortest_distance_across_A": "The shortest distance between an atom of the substrate and one of the film.", "interface_dipole_eV": "How far joining raises the film's levels against the substrate's, from where a common vacuum level puts them.", "standard_errors": "Rough allowances for tied endings, a field in a slab, charge in r²SCAN's bands or a semimetal's gap on the k-mesh. They aren't statistical, and leave out the method's own error."}, "search": ["the learned potential PET-MAD, with D3's dispersion, relaxed 32 placings of 4 pairs of endings, and has a work of separation of 1.83 J/m² for this one, against its own bare slabs", "BaTiO₃ ends, before relaxing and in one cell of its face, in TiO₂, BaO at 2.0 Å", "CaNb₂O₄ ends, before relaxing and in one cell of its face, in Nb₂, O₄ at 0.8 Å, Ca₂Nb₂ at 2.4 Å (the cut goes through a plane of O₈, and leaves it partly filled, with O₄)"], "other_endings": ["with CaNb₂O₄ ending in Nb₂, O₄ at 0.8 Å, Ca₂ at 1.8 Å, Nb₂ at 2.5 Å (the cut goes through a plane of O₈, and leaves it partly filled, with O₄), the search's own cells rank 0.21 J/m² behind in the same DFT, and that pair was taken no further", "with BaTiO₃ ending in BaO, TiO₂ at 2.0 Å, the search's own cells rank 0.98 J/m² behind in the same DFT, and that pair was taken no further"], "bonding": "shortest distance across 2.13 Å (Nb–O, the film's atom first); contacts within 1.17 times their covalent radii and 0.7 Å of both atoms' shortest: Nb–O 6.2 per nm² at 2.13–2.25 Å, Nb–Ti 3.1 per nm² at 2.62–2.64 Å", "structure": {"cell_A": [[3.976, 4.038, 0.0], [-7.952, 8.076, 0.0], [0.0, 0.0, 60.48]], "symbols": "Ba O Ti O O Ba O Ti O O Ba O Ti O O Ba O Ti O O Ba O Ti O O Ba O Ti O O Ba O Ti O O Ba O Ti O O Ba O Ti O O Ba O Ti O O Ba O Ti O O Ba O Ti O O Ba O Ti O O Ba O Ti O O Ba O Ti O O Ba O Ti O O Ba O Ti O O Ba O Ti O O Ba O Ti O O Ba O Ti O O Nb Nb O O O O Ca Ca Nb Nb O O O O O O O O Nb Nb Ca Ca Nb Nb O O O O O O O O Nb Nb Ca Ca Nb Nb O O O O O O O O Nb Nb Ca Ca Nb Nb O O O O O O O O Nb Nb Ca Ca Nb Nb O O O O O O O O Nb Nb Ca Ca Nb Nb O O O O O O O O Nb Nb Ca Ca Nb Nb O O O O O O O O Nb Nb Ca Ca Nb Nb O O O O O O O O Nb Nb Ca Ca Nb Nb O O O O O O O O Nb Nb Ca Ca O O O O Nb Nb", "substrate_atoms": 100, "positions_from_the_learned_potential_A": [[-3.97, 4.06, 6.86], [-2.0, 6.01, 6.81], [-1.97, 6.11, 8.7], [-1.99, 8.01, 8.71], [-3.98, 6.02, 8.72], [-3.97, 4.05, 10.76], [-1.99, 6.01, 10.75], [-1.99, 6.13, 12.72], [-1.99, 7.99, 12.72], [-3.98, 6.01, 12.72], [-3.98, 4.05, 14.71], [-1.99, 6.01, 14.71], [-1.99, 6.13, 16.7], [-1.99, 7.99, 16.7], [-3.98, 6.01, 16.7], [-3.98, 4.05, 18.69], [-1.99, 6.01, 18.69], [-2.03, 6.12, 20.59], [-1.98, 8.02, 20.68], [-3.98, 6.01, 20.68], [-0.01, 8.05, 22.68], [-1.96, 5.97, 22.5], [-2.09, 6.12, 24.36], [-1.87, 7.89, 24.9], [-3.88, 5.84, 24.9], [-3.97, 8.1, 6.86], [-2.0, 10.04, 6.81], [-5.95, 6.11, 8.7], [-5.97, 8.01, 8.71], [-3.98, 10.06, 8.72], [-3.97, 8.09, 10.76], [-1.99, 10.05, 10.75], [-5.96, 6.13, 12.72], [-5.96, 7.99, 12.72], [-3.98, 10.05, 12.72], [-3.98, 8.09, 14.71], [-1.99, 10.05, 14.71], [-5.96, 6.13, 16.7], [-5.96, 7.99, 16.7], [-3.98, 10.05, 16.7], [-3.98, 8.09, 18.69], [-1.99, 10.05, 18.69], [-5.98, 6.09, 20.59], [-5.96, 7.98, 20.73], [-3.96, 10.03, 20.73], [-4.04, 8.11, 22.7], [-1.95, 10.0, 22.82], [-2.09, 10.16, 24.65], [-5.92, 7.91, 24.76], [-3.95, 9.99, 24.78], [0.01, 0.02, 6.86], [-5.97, 10.04, 6.81], [2.0, 2.07, 8.7], [1.99, 3.97, 8.71], [-0.01, 1.98, 8.72], [0.0, 0.01, 10.76], [-5.97, 10.05, 10.75], [1.99, 2.09, 12.72], [1.99, 3.95, 12.72], [0.0, 1.97, 12.72], [0.0, 0.01, 14.71], [-5.96, 10.05, 14.71], [1.99, 2.09, 16.7], [1.99, 3.95, 16.7], [0.0, 1.97, 16.7], [0.0, 0.01, 18.69], [-5.96, 10.05, 18.69], [1.96, 2.07, 20.59], [2.01, 3.94, 20.71], [0.04, 1.96, 20.72], [-3.96, 12.1, 22.72], [-5.96, 10.06, 22.78], [1.95, 2.12, 24.61], [2.01, 3.95, 24.75], [0.03, 1.95, 24.79], [0.01, 4.06, 6.86], [1.98, 6.01, 6.81], [-1.97, 2.07, 8.7], [-1.99, 3.97, 8.71], [-0.01, 6.02, 8.72], [0.0, 4.05, 10.76], [1.99, 6.01, 10.75], [-1.99, 2.09, 12.72], [-1.99, 3.95, 12.72], [0.0, 6.01, 12.72], [0.0, 4.05, 14.71], [1.99, 6.01, 14.71], [-1.99, 2.09, 16.7], [-1.99, 3.95, 16.7], [0.0, 6.01, 16.7], [0.0, 4.05, 18.69], [1.99, 6.01, 18.69], [-2.02, 2.07, 20.58], [-1.97, 3.92, 20.68], [0.06, 6.01, 20.68], [0.0, 4.03, 22.71], [2.02, 6.02, 22.79], [-1.94, 2.01, 24.61], [-2.0, 3.96, 24.76], [0.03, 6.04, 24.76], [-6.73, 8.8, 53.67], [-4.74, 10.82, 53.67], [3.27, 4.67, 52.97], [-4.8, 8.89, 52.97], [-2.8, 10.9, 52.96], [1.27, 2.67, 52.97], [-1.65, 9.68, 51.4], [0.11, 3.88, 51.4], [-3.78, 11.86, 51.22], [-5.7, 9.78, 51.22], [-1.7, 7.68, 50.37], [-3.67, 5.7, 50.35], [0.16, 5.87, 50.37], [-1.85, 3.82, 50.35], [-3.79, 9.93, 50.37], [-5.84, 7.85, 50.38], [2.25, 3.63, 50.37], [0.33, 1.67, 50.38], [-1.72, 5.73, 49.55], [0.18, 7.83, 49.55], [-3.78, 7.83, 49.41], [2.24, 5.73, 49.41], [-6.73, 8.8, 48.62], [-4.75, 10.81, 48.62], [-2.65, 6.64, 47.88], [1.12, 6.91, 47.89], [-0.84, 4.86, 47.9], [-0.7, 8.69, 47.9], [3.27, 4.66, 47.75], [-4.81, 8.89, 47.75], [-2.86, 10.95, 47.76], [1.32, 2.6, 47.76], [-2.76, 4.76, 47.04], [-0.77, 6.78, 47.04], [-1.74, 9.76, 46.25], [0.19, 3.79, 46.25], [-3.8, 11.87, 46.07], [-5.7, 9.76, 46.07], [-1.73, 7.67, 45.31], [-3.66, 5.71, 45.3], [0.19, 5.88, 45.32], [-1.86, 3.8, 45.31], [-3.79, 9.92, 45.2], [-5.84, 7.84, 45.21], [2.25, 3.63, 45.2], [0.32, 1.67, 45.21], [-1.72, 5.72, 44.44], [0.18, 7.83, 44.44], [-3.79, 7.83, 44.26], [2.24, 5.72, 44.26], [-6.74, 8.79, 43.48], [-4.75, 10.81, 43.48], [-2.65, 6.64, 42.76], [1.11, 6.91, 42.76], [-0.83, 4.85, 42.76], [-0.71, 8.7, 42.76], [3.27, 4.66, 42.61], [-4.81, 8.89, 42.61], [-2.87, 10.95, 42.61], [1.32, 2.6, 42.61], [-2.76, 4.76, 41.89], [-0.77, 6.78, 41.9], [-1.74, 9.76, 41.11], [0.19, 3.79, 41.11], [-3.8, 11.87, 40.93], [-5.7, 9.76, 40.93], [-1.73, 7.67, 40.17], [-3.66, 5.71, 40.16], [0.19, 5.88, 40.17], [-1.86, 3.8, 40.16], [-3.79, 9.92, 40.06], [-5.84, 7.84, 40.07], [2.25, 3.63, 40.05], [0.32, 1.67, 40.06], [-1.72, 5.72, 39.3], [0.18, 7.83, 39.3], [-3.79, 7.83, 39.12], [2.24, 5.72, 39.12], [-6.74, 8.79, 38.33], [-4.75, 10.81, 38.33], [-2.65, 6.64, 37.62], [1.11, 6.91, 37.62], [-0.83, 4.85, 37.62], [-0.71, 8.7, 37.62], [3.27, 4.66, 37.46], [-4.81, 8.89, 37.47], [-2.87, 10.95, 37.47], [1.32, 2.6, 37.46], [-2.76, 4.76, 36.75], [-0.77, 6.78, 36.75], [-1.74, 9.76, 35.97], [0.19, 3.79, 35.97], [-3.8, 11.87, 35.79], [-5.7, 9.76, 35.79], [-1.73, 7.67, 35.03], [-3.66, 5.71, 35.02], [0.19, 5.88, 35.03], [-1.86, 3.8, 35.02], [-3.79, 9.92, 34.91], [-5.84, 7.84, 34.93], [2.25, 3.63, 34.91], [0.32, 1.67, 34.92], [-1.72, 5.72, 34.15], [0.18, 7.83, 34.16], [-3.79, 7.83, 33.98], [2.24, 5.72, 33.98], [-6.74, 8.79, 33.19], [-4.75, 10.81, 33.19], [-2.65, 6.64, 32.47], [1.11, 6.91, 32.47], [-0.83, 4.85, 32.49], [-0.7, 8.7, 32.49], [3.27, 4.66, 32.33], [-4.82, 8.9, 32.32], [-2.87, 10.95, 32.34], [1.32, 2.6, 32.34], [-2.76, 4.75, 31.61], [-0.77, 6.78, 31.61], [-1.73, 9.77, 30.82], [0.19, 3.8, 30.81], [-3.8, 11.87, 30.67], [-5.71, 9.77, 30.67], [-1.73, 7.67, 29.89], [-3.65, 5.71, 29.89], [0.2, 5.89, 29.87], [-1.86, 3.8, 29.86], [-3.82, 9.92, 29.86], [-5.84, 7.86, 29.88], [2.27, 3.65, 29.85], [0.3, 1.66, 29.87], [-1.74, 5.74, 29.03], [0.19, 7.82, 29.0], [-3.89, 7.94, 28.79], [2.32, 5.64, 28.77], [-2.69, 6.68, 27.43], [1.14, 6.9, 27.26], [-0.91, 4.93, 27.32], [-0.72, 8.72, 27.36], [-2.8, 4.83, 26.53], [-0.83, 6.82, 26.53]], "relaxed_positions_A": [[-3.97, 4.06, 6.86], [-2.0, 6.01, 6.81], [-1.97, 6.11, 8.7], [-1.99, 8.01, 8.71], [-3.98, 6.02, 8.72], [-3.97, 4.05, 10.76], [-1.99, 6.01, 10.75], [-1.99, 6.13, 12.72], [-1.99, 7.99, 12.72], [-3.98, 6.01, 12.72], [-3.98, 4.05, 14.71], [-1.99, 6.01, 14.71], [-1.99, 6.13, 16.7], [-1.99, 7.99, 16.7], [-3.98, 6.01, 16.7], [-3.98, 4.05, 18.69], [-1.99, 6.01, 18.69], [-1.99, 6.11, 20.59], [-1.99, 8.01, 20.69], [-3.99, 6.01, 20.69], [0.0, 8.04, 22.66], [-1.99, 5.96, 22.55], [-2.07, 6.1, 24.38], [-1.89, 7.88, 24.88], [-3.89, 5.84, 24.89], [-3.97, 8.1, 6.86], [-2.0, 10.04, 6.81], [-5.95, 6.11, 8.7], [-5.97, 8.01, 8.71], [-3.98, 10.06, 8.72], [-3.97, 8.09, 10.76], [-1.99, 10.05, 10.75], [-5.96, 6.13, 12.72], [-5.96, 7.99, 12.72], [-3.98, 10.05, 12.72], [-3.98, 8.09, 14.71], [-1.99, 10.05, 14.71], [-5.96, 6.13, 16.7], [-5.96, 7.99, 16.7], [-3.98, 10.05, 16.7], [-3.98, 8.09, 18.69], [-1.99, 10.05, 18.69], [-5.96, 6.09, 20.61], [-5.96, 7.99, 20.73], [-3.97, 10.04, 20.73], [-4.02, 8.1, 22.7], [-1.96, 10.01, 22.82], [-2.07, 10.16, 24.64], [-5.93, 7.91, 24.76], [-3.96, 9.99, 24.77], [0.01, 0.02, 6.86], [-5.97, 10.04, 6.81], [2.0, 2.07, 8.7], [1.99, 3.97, 8.71], [-0.01, 1.98, 8.72], [0.0, 0.01, 10.76], [-5.97, 10.05, 10.75], [1.99, 2.09, 12.72], [1.99, 3.95, 12.72], [0.0, 1.97, 12.72], [0.0, 0.01, 14.71], [-5.96, 10.05, 14.71], [1.99, 2.09, 16.7], [1.99, 3.95, 16.7], [0.0, 1.97, 16.7], [0.0, 0.01, 18.69], [-5.96, 10.05, 18.69], [1.98, 2.06, 20.61], [1.99, 3.96, 20.71], [0.01, 1.96, 20.71], [-3.96, 12.1, 22.71], [-5.96, 10.06, 22.78], [1.97, 2.1, 24.6], [2.0, 3.95, 24.74], [0.02, 1.94, 24.77], [0.01, 4.06, 6.86], [1.98, 6.01, 6.81], [-1.97, 2.07, 8.7], [-1.99, 3.97, 8.71], [-0.01, 6.02, 8.72], [0.0, 4.05, 10.76], [1.99, 6.01, 10.75], [-1.99, 2.09, 12.72], [-1.99, 3.95, 12.72], [0.0, 6.01, 12.72], [0.0, 4.05, 14.71], [1.99, 6.01, 14.71], [-1.99, 2.09, 16.7], [-1.99, 3.95, 16.7], [0.0, 6.01, 16.7], [0.0, 4.05, 18.69], [1.99, 6.01, 18.69], [-1.99, 2.06, 20.6], [-1.98, 3.93, 20.68], [0.02, 6.0, 20.69], [0.0, 4.03, 22.71], [2.01, 6.02, 22.8], [-1.92, 1.99, 24.61], [-2.02, 3.95, 24.78], [0.01, 6.03, 24.79], [-6.74, 8.81, 53.71], [-4.75, 10.83, 53.71], [3.26, 4.68, 53.01], [-4.81, 8.9, 53.01], [-2.81, 10.9, 53.01], [1.26, 2.68, 53.01], [-1.66, 9.68, 51.45], [0.11, 3.88, 51.44], [-3.79, 11.87, 51.26], [-5.71, 9.78, 51.26], [-1.71, 7.69, 50.42], [-3.67, 5.7, 50.4], [0.16, 5.88, 50.42], [-1.86, 3.83, 50.4], [-3.79, 9.94, 50.42], [-5.85, 7.85, 50.43], [2.24, 3.64, 50.42], [0.32, 1.68, 50.43], [-1.73, 5.74, 49.6], [0.18, 7.83, 49.6], [-3.79, 7.84, 49.45], [2.24, 5.74, 49.45], [-6.74, 8.8, 48.67], [-4.75, 10.82, 48.66], [-2.66, 6.65, 47.93], [1.11, 6.92, 47.93], [-0.84, 4.87, 47.95], [-0.71, 8.7, 47.95], [3.26, 4.67, 47.79], [-4.82, 8.9, 47.79], [-2.87, 10.96, 47.81], [1.32, 2.61, 47.81], [-2.77, 4.76, 47.08], [-0.78, 6.78, 47.08], [-1.74, 9.77, 46.3], [0.18, 3.8, 46.3], [-3.8, 11.87, 46.12], [-5.71, 9.77, 46.12], [-1.74, 7.68, 45.36], [-3.66, 5.72, 45.35], [0.18, 5.89, 45.36], [-1.87, 3.81, 45.35], [-3.8, 9.93, 45.24], [-5.85, 7.85, 45.26], [2.24, 3.64, 45.24], [0.31, 1.68, 45.25], [-1.73, 5.73, 44.48], [0.17, 7.84, 44.49], [-3.79, 7.84, 44.31], [2.23, 5.73, 44.3], [-6.74, 8.8, 43.52], [-4.76, 10.82, 43.52], [-2.66, 6.65, 42.8], [1.1, 6.92, 42.81], [-0.84, 4.86, 42.81], [-0.71, 8.7, 42.8], [3.26, 4.67, 42.65], [-4.82, 8.9, 42.65], [-2.87, 10.96, 42.66], [1.32, 2.61, 42.65], [-2.77, 4.76, 41.94], [-0.78, 6.78, 41.94], [-1.74, 9.77, 41.15], [0.18, 3.8, 41.15], [-3.8, 11.87, 40.98], [-5.71, 9.77, 40.98], [-1.74, 7.68, 40.22], [-3.66, 5.72, 40.21], [0.18, 5.89, 40.22], [-1.87, 3.81, 40.21], [-3.8, 9.93, 40.1], [-5.85, 7.85, 40.11], [2.24, 3.64, 40.1], [0.31, 1.68, 40.11], [-1.73, 5.73, 39.34], [0.17, 7.84, 39.34], [-3.79, 7.84, 39.16], [2.23, 5.73, 39.16], [-6.74, 8.8, 38.38], [-4.76, 10.82, 38.38], [-2.66, 6.65, 37.66], [1.1, 6.92, 37.66], [-0.84, 4.86, 37.67], [-0.71, 8.7, 37.66], [3.26, 4.67, 37.51], [-4.82, 8.9, 37.51], [-2.87, 10.96, 37.51], [1.32, 2.61, 37.51], [-2.77, 4.76, 36.8], [-0.78, 6.78, 36.8], [-1.74, 9.77, 36.01], [0.18, 3.8, 36.01], [-3.8, 11.87, 35.83], [-5.71, 9.77, 35.83], [-1.74, 7.68, 35.07], [-3.66, 5.72, 35.06], [0.18, 5.89, 35.08], [-1.87, 3.81, 35.07], [-3.8, 9.93, 34.96], [-5.85, 7.85, 34.97], [2.24, 3.64, 34.96], [0.31, 1.68, 34.97], [-1.73, 5.73, 34.2], [0.17, 7.84, 34.2], [-3.79, 7.84, 34.02], [2.23, 5.73, 34.02], [-6.74, 8.8, 33.24], [-4.76, 10.82, 33.24], [-2.66, 6.64, 32.53], [1.1, 6.92, 32.52], [-0.84, 4.86, 32.52], [-0.72, 8.71, 32.52], [3.28, 4.65, 32.37], [-4.84, 8.91, 32.37], [-2.88, 10.97, 32.37], [1.32, 2.6, 32.37], [-2.77, 4.76, 31.66], [-0.78, 6.78, 31.66], [-1.75, 9.77, 30.85], [0.18, 3.79, 30.85], [-3.8, 11.87, 30.69], [-5.72, 9.78, 30.69], [-1.75, 7.68, 29.94], [-3.67, 5.72, 29.94], [0.19, 5.89, 29.92], [-1.87, 3.8, 29.91], [-3.83, 9.92, 29.9], [-5.84, 7.88, 29.91], [2.27, 3.65, 29.89], [0.3, 1.66, 29.91], [-1.75, 5.75, 29.09], [0.18, 7.83, 29.06], [-3.87, 7.92, 28.86], [2.29, 5.67, 28.85], [-2.69, 6.67, 27.47], [1.13, 6.89, 27.33], [-0.93, 4.94, 27.37], [-0.74, 8.72, 27.41], [-2.82, 4.82, 26.56], [-0.84, 6.82, 26.57]], "largest_force_eV_per_A": 0.042}, "notes_on_the_results": {"warnings": ["The slab of BaTiO₃ carries a field, by which its levels are put 0.25 eV lower at the interface than in its middle. The values are less sure for that.", "The slab of CaNb₂O₄ carries a field, by which its levels are put 0.26 eV higher at the interface than in its middle. The values are less sure for that.", "In the slab of CaNb₂O₄, the elements' potentials have shifted from the bulk's by amounts that differ by 0.78 eV, and their mean places its edges.", "Alone, the slab of CaNb₂O₄ has states deep in its gap, as a face that isn't fully reconstructed does. Its bare levels, the dipole and the work may therefore be far from a real surface's, and so may the line-up where the crystals hardly bond.", "In r²SCAN's narrower gaps the two crystals' bands overlap, so charge that passes between them may make the offsets too small.", "Alone, the slab of CaNb₂O₄ has rearranged, moving an atom of O by 2.3 Å. Its bare levels are that slab's, and the work is measured against it.", "The joined cell is the search's own, and wasn't started again from the lower bare film, so it may not be the lowest. A lower one would have a higher work, and could have another line-up and dipole.", "The comparison with measurements had each search's own bare slabs and joined cell, so it doesn't test a work that is found this way."]}, "run_times": ["structure search with the learned potential PET-MAD and D3 (240 atoms): 802 s on 16 vCPUs (AMD EPYC).", "r²SCAN+rVV10 potentials and edges of a bulk crystal in our DFT code, 2 runs (5 to 28 atoms): 7 to 12 s each on 16 vCPUs (Intel Xeon).", "HSE06 band edges of a bulk crystal in our DFT code (5 atoms): 14 s on 16 vCPUs (Intel Xeon).", "HSE06 band edges of a bulk crystal in our DFT code (28 atoms): 9 s on 60 vCPUs (AMD EPYC).", "r²SCAN+rVV10 relaxation of a slab in our DFT code, 7 runs (100 to 240 atoms): 110 to 2,017 s each on 16 vCPUs (AMD EPYC, Intel Xeon).", "r²SCAN+rVV10 single point of a slab in our DFT code, 7 runs (100 to 240 atoms): 60 to 589 s each on 16 vCPUs (AMD EPYC, Intel Xeon).", "r²SCAN+rVV10 relaxation of the film that starts from the table's slab in our DFT code (140 atoms): 368 s on 16 vCPUs (Intel Xeon).", "r²SCAN+rVV10 single point of the film that starts from the table's slab in our DFT code (140 atoms): 160 s on 16 vCPUs (Intel Xeon).", "HSE06 band edges of BaTiO₃, at listed points and over the zone, in our DFT code (5 atoms): 11 s on 16 vCPUs (AMD EPYC).", "HSE06 band edges of CaNb₂O₄, at listed points and over the zone, in our DFT code (28 atoms): 26 s on 16 vCPUs (AMD EPYC)."]}